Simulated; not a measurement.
{"formula": "La2O2(CN2)", "space_group": "P6_3/mmc", "property": "band gap", "method": {"name": "HSE06, without phonons or spin–orbit coupling, but for the values that name the coupling", "program": "dft", "known_error": "In our tests on crystals other than halides to which it gave 4 to 6 eV, HSE06 missed 14 measured band gaps by 0.4 eV on average, nearly always too narrow, and 28 edges of absorption by as much, either way."}, "notes": ["HSE06's band edges were sought on its k-mesh, at points where the ground state's bands lie at or near their edges, and where its own levels pointed to a narrower gap. So a place that symmetry doesn't fix is usually taken from those bands, and is only rough.", "Coordinates of k are in the reciprocal axes of the conventional cell."], "values": {"band_gap_eV": 5.04, "gap_type": "indirect, but nearly direct", "valence_top_at": "near k = (0.09, 0.06, 0)", "conduction_bottom_at": "Γ", "least_direct_gap_eV": 5.06, "least_direct_gap_at": "Γ", "band_gap_with_spin_orbit_eV": 5.03}, "structure": {"cell": {"a": 3.997, "c": 16.827}, "sites": [["La", "4f", "1/3", "2/3", 0.0913], ["C", "2b", 0, 0, 0.25], ["O", "4f", "1/3", "2/3", 0.5517], ["N", "4e", 0, 0, 0.177]], "relaxed_in": "r²SCAN", "starting_structure": "a guess, made by putting other elements into another crystal's structure, and relaxing or resizing it with learned potentials"}, "ground_state": {"method": "r²SCAN", "program": "dft", "energy_above_hull_meV_per_atom": 0, "band_gap_eV": 4.05, "magnetic_order": "none"}, "notes_on_the_results": {"notes": ["At their nearest, the two edges' k-points lie 0.24 Å⁻¹ apart.", "The gap with spin–orbit coupling is HSE06's, less the 0.01 eV that the coupling takes from the gap in r²SCAN on this structure."]}, "run_times": {"this_property": ["HSE06 single point with band energies (14 atoms, 50 k-points, bands at 8 k-points): 20 s on 16 vCPUs (AMD EPYC).", "r²SCAN+SOC single point with band energies (14 atoms, 72 k-points, with a search for the band edges over many further k-points): 13 s on 16 vCPUs (AMD EPYC).", "Together these used 8.8 vCPU-minutes.", "Of these, the runs added for a study of the band edges with spin–orbit coupling (methods run: r²SCAN+SOC) used 3.5 vCPU-minutes.", "A calculation may also rest on runs that weren't added for it."]}}